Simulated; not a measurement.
{"property": "how strain changes a point defect's energies", "host": "zinc-blende GaAs", "formula": "GaAs", "defect": "C on a site of As paired with S on a site of As", "symbol": "C_As–S_As", "method": "Plane-wave PAW DFT, in a supercell of 256 sites with one k-point away from Γ, Gaussian smearing of 0.01 eV and no symmetry, at 0 K and without vibrations, dispersion or spin–orbit coupling. Each charge starts from its own lowest site, structure and spin, which a search of many sites, rebonded shapes and random moves had found in r²SCAN and HSE06, without strain and with an older build. HSE06 relaxed the atoms to 0.005 eV/Å without strain, and to 0.01 at each strain of the series. DD-r²SCAN and r²SCAN each moved the atoms again, without strain. Each method has its own lattice and elastic constants, and its cutoff's middle is 390 eV in HSE06, 450 eV in DD-r²SCAN and 450 eV in r²SCAN. DD-r²SCAN is a dielectric-dependent global hybrid on r²SCAN, whose 8.6% of exact exchange is the inverse of r²SCAN's optical permittivity. G₀W₀ gives only the slope of the host's gap, on r²SCAN's orbitals and lattice and among 6×6×6 k-points, and warned that its gap or screening isn't converged. Each relaxed cell was searched for lower electronic states. A strained one starts from the unstrained structure and magnetic order, so another form may come lower under strain. Dipoles come from the stress less the perfect supercell's, averaged over the defect's own symmetry.", "known_error": "Against measurements, and as a share of their mean size, HSE06 missed the volumes of 12 dopants in Si, Ge, GaAs and diamond by 20% on average, the pressure shifts of 16 levels in Si, Ge, GaAs and InP by 19%, and the traceless dipoles of 6 defects in Si and diamond by 26%, with every clear sign right. Most of those levels' shifts are largely the band's own. No other host was checked, and so no oxide or nitride.", "definitions": "Strain and stress are positive in tension. The conventional cell's a lies along x and its b in the plane of x and y, and tensors are listed as xx, yy, zz, yz, xz and xy. The elastic dipole is minus the formation energy's slope in the strain, with the atoms' chemical potentials fixed. The relaxation volume is that energy's slope in the pressure, where 1 Å³ is 6.24 meV/GPa. It's the crystal's change of volume at a fixed number of sites. An atom's listed neighbours are only its nearest, and may leave out bonds that are over about a tenth longer. Under biaxial strain the crystal is a film on the named plane with a free face, and under uniaxial stress a bar along the named direction with free sides, both by linear elasticity. Slopes are for the printed orientation under each equivalent plane or direction. The series takes at each sign the one that lowers the energy most, as if the defect could turn.", "notes": [], "host_crystal": {"space_group": "F-43m", "a_b_c_Å": {"HSE06": [5.684, 5.684, 5.684], "DD-r²SCAN": [5.658, 5.658, 5.658], "r²SCAN": [5.668, 5.668, 5.668]}, "volume_per_atom_Å3": {"HSE06": 22.95, "DD-r²SCAN": 22.64, "r²SCAN": 22.76}, "bulk_modulus_GPa": {"HSE06": 72, "DD-r²SCAN": 75, "r²SCAN": 72}, "elastic_constants_in_HSE06_GPa": {"C11": 117, "C12": 50, "C44": 60}, "band_gap_eV": {"HSE06": 1.28, "DD-r²SCAN": 1.4, "r²SCAN": 0.96}, "gap_under_pressure_meV_per_GPa": {"HSE06": 117.0, "DD-r²SCAN": 113.9, "r²SCAN": 110.7, "G₀W₀": 123.9}}, "states": [{"charge": 0, "net_spin_μB": 0, "structure_in_HSE06": {"point_group_within_0.04_Å": "m", "in_words": "One C has 4 Ga at 2.02 to 2.06 Å, and lies on a site of As, which in the perfect crystal has 4 neighbours at a mean 2.46 Å. One S has 3 Ga at 2.45 to 2.47 Å and 1 Ga at 2.71 Å, and lies on a site of As, which in the perfect crystal has 4 neighbours at a mean 2.46 Å. The host's other largest moves are Ga by 0.46 Å, Ga by 0.41 Å, Ga by 0.41 Å and Ga by 0.39 Å.", "nearest_atoms_Å": ["C -1.40 -1.40 0.01", "S 1.40 1.40 -0.01", "Ga -0.29 -0.29 1.27", "Ga -0.23 -2.60 -1.17", "Ga -2.60 -0.23 -1.17", "Ga -2.60 -2.60 1.19", "Ga 2.84 0.02 -1.43", "Ga 0.02 2.84 -1.43", "Ga 2.84 2.84 1.40"]}, "Bader_charges_and_volumes_in_HSE06": "C -1.48 e and 17.4 Å³; S -0.99 e and 28.6 Å³; the perfect host's As -0.82 e and 29.4 Å³; the perfect host's Ga +0.82 e and 16.5 Å³", "elastic_dipole_eV": {"HSE06": [-13.5, -13.5, -14.2, -0.5, -0.5, 0.9], "DD-r²SCAN": [-13.6, -13.6, -14.2, -0.5, -0.5, 0.8], "r²SCAN": [-13.3, -13.3, -13.9, -0.4, -0.4, 0.8]}, "relaxation_volume_Å3": {"HSE06": -30.6, "DD-r²SCAN": -29.5, "r²SCAN": -29.8}, "slopes_of_the_formation_energy": {"meV_per_%_of_biaxial_strain": {"(0 0 1)": {"HSE06": 150, "DD-r²SCAN": 150, "r²SCAN": 147}, "(0 1 0), (1 0 0)": {"HSE06": 162, "DD-r²SCAN": 162, "r²SCAN": 158}}, "meV_per_%_of_strain_under_uniaxial_stress": {"[1 1 0]": {"HSE06": 65, "DD-r²SCAN": 66, "r²SCAN": 64}, "[1 -1 0]": {"HSE06": 82, "DD-r²SCAN": 82, "r²SCAN": 80}, "[1 0 -1], [0 1 -1]": {"HSE06": 74, "DD-r²SCAN": 75, "r²SCAN": 73}, "[0 1 1], [1 0 1]": {"HSE06": 85, "DD-r²SCAN": 84, "r²SCAN": 82}}}}], "agreement_of_the_methods": "Each of the defect's volumes and slopes has 3 methods. Of the 7 that aren't close to zero, they agree on every sign, and their range is a median 3% of the largest size.", "series_in_HSE06": {"hydrostatic_pressure": {"volume_change_%": [-1.5, 0.0, 1.5], "pressure_GPa": [1.12, 0.0, -1.04], "band_gap_eV": [1.413, 1.285, 1.158], "charge_0": {"change_in_formation_energy_meV": [-212, 0, 201], "mean_distance_from_C_to_its_4_nearest_Ga_Å": [2.035, 2.045, 2.054], "mean_distance_from_S_to_its_4_nearest_Ga_Å": [2.503, 2.521, 2.539]}}, "biaxial_strain_on_(0 0 1)_unless_another_is_named": {"strain_%": [-2.0, -1.0, 0.0, 1.0, 2.0], "stress_GPa": [-2.67, -1.29, 0.0, 1.2, 2.32], "volume_change_per_unit_strain": 1.15, "band_gap_eV": [1.392, 1.342, 1.285, 1.114, 0.947], "charge_0": {"plane": ["(0 1 0)", "(0 1 0)", null, "(0 0 1)", "(0 0 1)"], "change_in_formation_energy_meV": [-342, -167, 0, 145, 279], "mean_distance_from_C_to_its_4_nearest_Ga_Å": [2.03, 2.037, 2.045, 2.051, 2.056], "mean_distance_from_S_to_its_4_nearest_Ga_Å": [2.498, 2.509, 2.521, 2.539, 2.56]}}, "uniaxial_stress_along_[1 1 0]_unless_another_is_named": {"strain_%": [-1.0, 0.0, 1.0], "stress_GPa": [-1.25, 0.0, 1.19], "volume_change_per_unit_strain": 0.56, "band_gap_eV": [1.27, 1.285, 1.2], "charge_0": {"direction": ["[0 1 1]", null, "[1 1 0]"], "change_in_formation_energy_meV": [-86, 0, 61], "mean_distance_from_C_to_its_4_nearest_Ga_Å": [2.041, 2.045, 2.047], "mean_distance_from_S_to_its_4_nearest_Ga_Å": [2.518, 2.521, 2.535]}}}, "run_times": ["HSE06 relaxation and search for lower states of the perfect supercell, in the DFT code (256 atoms): 90 s on one H200.", "HSE06 relaxation and search for lower states, in the DFT code (256 atoms): 95 s on one H100.", "HSE06 relaxations and searches for lower states under strain of the perfect supercell, in the DFT code, 5 runs (256 atoms): 169 to 315 s each on one H200.", "HSE06 relaxations and searches for lower states under strain, in the DFT code (256 atoms): 751 s on one H100.", "DD-r²SCAN relaxation and search for lower states of the perfect supercell, in the DFT code (256 atoms): 122 s on one H200.", "DD-r²SCAN relaxation and search for lower states, in the DFT code (256 atoms): 131 s on one H100.", "r²SCAN relaxation and search for lower states of the perfect supercell, in the DFT code (256 atoms): 281 s on 32 vCPUs (AMD EPYC).", "r²SCAN relaxation and search for lower states, in the DFT code (256 atoms): 605 s on 32 vCPUs (AMD EPYC 9755)."]}